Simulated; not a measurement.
{"material": "R-3m SmSI(0001) on P4₂/mnm SnO₂(100)", "family": "junctions of semiconductors and insulators", "design": {"substrate": "SnO2", "film": "SmSI", "fit": 1}, "method": "One abrupt interface between two stoichiometric slabs in vacuum, at 0 K, with the film strained to the substrate. Indices are on the axes of each space group's standard setting. Each crystal was relaxed beforehand in r²SCAN+rVV10 in VASP. The learned potential PET-MAD ranked its faces and endings, and with D3 chose the arrangement, and but for magnetic metals and some other magnets set the film's thinning and inner displacements and each slab's far face, which DFT holds as they are. r²SCAN+rVV10 in our DFT code (PAW, 480 eV, dipole correction) relaxed up to 6 Å on each side of the interface, and the same atoms of each slab alone, for up to three pairs of endings. The values are those of the pair with the highest work of separation less the cost of its two cuts, which is the potential's less what the bare slabs gain in DFT. Band edges are those of the unstrained bulk crystals in HSE06, plus any spin–orbit shift from r²SCAN in VASP, lined up by the atoms' potentials in each slab's middle, and followed to the interface along any field there.", "check_against_measurements": {"summary": "The valence offsets were compared with published measurements on 103 pairs, whatever face was measured, and the conduction offsets on 40, many of them derived from measured gaps. They were 0.91 and 0.93 eV off (root mean square). Half of the valence offsets were within 0.38 eV, but 19 missed by over 1 eV, and the worst by 3.9 eV. Sorted afterwards, those with a face that is said to be made neutral by a partly filled plane, or with a warning of a field, did no better than predicting no change, and those with a gap of over 6 eV were about 1.2 eV off. The work and the dipole are unchecked. About a fifth of the library was added after this comparison: most of its magnets, ordered alloys and semimetals, every crystal of over 24 atoms, and those with Pr, Nd or a noble gas.", "properties": {"valence offset": {"bar": "missed, with a mean error in a change of 0.92 eV, against a bar of 0.35 and 1.76 for predicting no change", "least_change_taken_as_resolved": "0.95 eV"}, "conduction offset": {"bar": "missed, with a mean error in a change of 0.70 eV, against a bar of 0.35 and 1.42 for predicting no change", "least_change_taken_as_resolved": "0.95 eV"}}}, "known_limit": "Where our DFT code holds a lanthanide's 4f shell in the core, it uses pslibrary's PAW files with an added f projector. That projector was set by agreement with VASP, so a repeat in VASP isn't wholly independent.", "warnings": ["The 4f electrons of Sm are held in the core, as for a trivalent atom, by pslibrary's PAW files with an added f projector that was set by agreement with VASP.", "Nothing tests how far the two crystals would react in time, or whether this interface could be grown. Other faces, endings or oxygen contents can give very different values."], "substrate": {"formula": "SnO2", "space_group": "P4_2/mnm", "lattice_lengths_A": [4.752, 4.752, 3.205], "face": "(100)", "cells_in_the_ending": 1, "outer_planes_before_relaxing": "O, Sn at 0.9 Å, O at 1.8 Å, O at 2.4 Å", "on_the_relaxed_bare_face": "each element's outermost atom lies at a depth of 0.0 Å for O and 1.0 Å for Sn", "hse06_gap_eV": 2.85, "r2scan_rvv10_gap_without_spin_orbit_coupling_eV": 1.75, "spin_orbit_coupling_included": true, "bare_ionisation_energy_eV": 9.29, "bare_electron_affinity_eV": 6.44}, "film": {"formula": "SmSI", "space_group": "R-3m", "lattice_lengths_A": [4.557, 4.557, 32.732], "face": "(0001)", "cells_in_the_ending": 1, "outer_planes_before_relaxing": "I, Sm at 2.0 Å, S at 2.8 Å", "on_the_relaxed_bare_face": "each element's outermost atom lies at a depth of 0.0 Å for I, 1.9 Å for Sm and 2.6 Å for S", "note": "The lattice lengths are the unstrained crystal's, and the bare levels the strained film's.", "hse06_gap_eV": 3.18, "r2scan_rvv10_gap_without_spin_orbit_coupling_eV": 2.68, "spin_orbit_coupling_included": true, "bare_ionisation_energy_eV": 6.67, "bare_electron_affinity_eV": 3.49}, "fit": "4 cells of SmSI(0001) on 5 of SnO₂(100), with [1-210] along [010], in 76.1 Å² and 168 atoms; the film is strained by +4.3% and +1.5% in the plane and −2.0% along its normal", "values": {"valence_offset_eV": 2.35, "conduction_offset_eV": 2.67, "work_of_separation_J_per_m2": 0.19, "shortest_distance_across_A": 3.17, "interface_dipole_eV": -0.27, "alignment": "staggered (type II), with the lower conduction edge in SnO₂ and the higher valence edge in SmSI"}, "standard_errors": {}, "definitions": {"valence_offset_eV": "The film's valence edge less the substrate's.", "conduction_offset_eV": "The film's conduction edge less the substrate's.", "work_of_separation_J_per_m2": "The energy to part the interface into two relaxed slabs, with the film still strained.", "shortest_distance_across_A": "The shortest distance between an atom of the substrate and one of the film.", "interface_dipole_eV": "How far joining raises the film's levels against the substrate's, from where a common vacuum level puts them."}, "search": ["the learned potential PET-MAD, with D3's dispersion, relaxed 32 placings, and has a work of separation of 0.20 J/m² for this one", "SnO₂ ends, before relaxing and in one cell of its face, in O, Sn at 0.9 Å, O at 1.8 Å, O at 2.4 Å", "SmSI ends, before relaxing and in one cell of its face, in I, Sm at 2.0 Å, S at 2.8 Å", "the potential has no spin, and was given Y in place of Sm"], "other_endings": [], "bonding": "shortest distance across 3.17 Å (I–O, the film's atom first); contacts within 1.17 times their covalent radii and 0.7 Å of both atoms' shortest: none", "structure": {"cell_A": [[0.0, 4.752, 0.0], [-16.024, 0.0, 0.0], [0.0, 0.0, 53.76]], "symbols": "O Sn O O Sn O O Sn O O Sn O O Sn O O Sn O O Sn O O Sn O O Sn O O Sn O O Sn O O Sn O O Sn O O Sn O O Sn O O Sn O O Sn O O Sn O O Sn O O Sn O O Sn O O Sn O O Sn O O Sn O O Sn O O Sn O O Sn O O Sn O O Sn O O Sn O O Sn O O Sn O O Sn O O Sn O O Sn O O Sn O O Sn O O Sn O O Sn O O Sn O I Sm S S Sm I I Sm S S Sm I I Sm S S Sm I I Sm S S Sm I I Sm S S Sm I I Sm S S Sm I I Sm S S Sm I I Sm S S Sm I", "substrate_atoms": 120, "positions_from_the_learned_potential_A": [[-12.82, 1.73, 7.17], [-11.22, 2.32, 8.2], [-12.82, 3.43, 9.06], [-11.22, 0.97, 9.72], [-12.82, 0.01, 10.6], [-11.22, 3.82, 11.51], [-12.82, 1.45, 12.06], [-11.22, 2.38, 12.98], [-12.82, 3.3, 13.9], [-11.22, 0.92, 14.43], [-12.82, 0.0, 15.35], [-11.22, 3.83, 16.27], [-12.82, 1.45, 16.8], [-11.22, 2.38, 17.73], [-12.82, 3.3, 18.65], [-11.22, 0.92, 19.18], [-12.82, 0.0, 20.1], [-11.21, 3.83, 21.03], [-12.82, 1.44, 21.58], [-11.21, 2.38, 22.47], [-12.81, 3.34, 23.37], [-11.21, 1.04, 24.01], [-12.82, 4.7, 24.86], [-11.22, 4.16, 25.96], [-9.62, 1.73, 7.17], [-8.01, 2.32, 8.2], [-9.61, 3.43, 9.06], [-8.01, 0.97, 9.72], [-9.62, 0.01, 10.6], [-8.01, 3.82, 11.51], [-9.61, 1.45, 12.06], [-8.01, 2.38, 12.98], [-9.61, 3.3, 13.9], [-8.01, 0.92, 14.43], [-9.61, 0.0, 15.35], [-8.01, 3.83, 16.27], [-9.61, 1.45, 16.8], [-8.01, 2.38, 17.73], [-9.61, 3.3, 18.65], [-8.01, 0.92, 19.18], [-9.61, 0.0, 20.1], [-8.01, 3.83, 21.03], [-9.61, 1.44, 21.58], [-8.01, 2.38, 22.48], [-9.61, 3.33, 23.4], [-8.01, 1.04, 24.03], [-9.61, 4.7, 24.89], [-8.01, 4.15, 25.97], [-6.41, 1.73, 7.17], [-4.81, 2.32, 8.2], [-6.41, 3.43, 9.06], [-4.81, 0.97, 9.72], [-6.41, 0.01, 10.6], [-4.81, 3.82, 11.51], [-6.41, 1.45, 12.06], [-4.81, 2.38, 12.98], [-6.41, 3.3, 13.9], [-4.81, 0.92, 14.43], [-6.41, 0.0, 15.35], [-4.81, 3.83, 16.27], [-6.41, 1.45, 16.8], [-4.81, 2.38, 17.73], [-6.41, 3.3, 18.65], [-4.81, 0.92, 19.18], [-6.41, 0.0, 20.1], [-4.81, 3.84, 21.03], [-6.41, 1.45, 21.58], [-4.81, 2.38, 22.48], [-6.41, 3.34, 23.4], [-4.8, 1.05, 24.03], [-6.41, 4.7, 24.89], [-4.79, 4.12, 25.95], [-3.21, 1.73, 7.17], [-1.6, 2.32, 8.2], [-3.2, 3.43, 9.06], [-1.6, 0.97, 9.72], [-3.21, 0.01, 10.6], [-1.6, 3.82, 11.51], [-3.2, 1.45, 12.06], [-1.6, 2.38, 12.98], [-3.2, 3.3, 13.9], [-1.6, 0.92, 14.43], [-3.2, 0.0, 15.35], [-1.6, 3.83, 16.27], [-3.2, 1.45, 16.8], [-1.6, 2.38, 17.73], [-3.2, 3.3, 18.65], [-1.6, 0.92, 19.18], [-3.2, 0.0, 20.1], [-1.6, 3.83, 21.03], [-3.21, 1.44, 21.58], [-1.61, 2.38, 22.46], [-3.2, 3.33, 23.39], [-1.6, 1.05, 24.01], [-3.2, 4.7, 24.88], [-1.59, 4.17, 25.96], [-0.0, 1.73, 7.17], [-14.42, 2.32, 8.2], [-16.02, 3.43, 9.06], [-14.42, 0.97, 9.72], [-0.0, 0.01, 10.6], [-14.42, 3.82, 11.51], [-16.02, 1.45, 12.06], [-14.42, 2.38, 12.98], [0.0, 3.3, 13.9], [-14.42, 0.92, 14.43], [0.0, 0.0, 15.35], [-14.42, 3.83, 16.27], [0.0, 1.45, 16.8], [-14.42, 2.38, 17.73], [0.0, 3.3, 18.65], [-14.42, 0.92, 19.18], [0.0, 0.0, 20.1], [-14.42, 3.83, 21.03], [-16.02, 1.44, 21.58], [-14.42, 2.38, 22.47], [-0.01, 3.34, 23.36], [-14.42, 1.06, 24.03], [-16.02, 4.7, 24.85], [-14.42, 4.06, 25.87], [-4.76, 2.4, 46.59], [-6.11, 0.02, 44.71], [-7.43, 2.4, 44.05], [-6.16, 0.03, 42.04], [-7.47, 2.4, 41.34], [-8.82, 0.03, 39.38], [-6.11, 0.03, 36.06], [-7.46, 2.4, 34.11], [-8.78, 0.03, 33.4], [-7.52, 2.41, 31.4], [-4.82, 2.4, 30.72], [-6.19, 0.04, 28.9], [-0.75, 0.03, 46.59], [-2.11, 2.4, 44.71], [-3.42, 0.02, 44.05], [-2.15, 2.4, 42.04], [-3.47, 0.03, 41.34], [-4.82, 2.4, 39.38], [-2.11, 2.4, 36.06], [-3.45, 0.02, 34.11], [-4.77, 2.4, 33.4], [-3.51, 0.02, 31.4], [-0.83, 0.04, 30.71], [-2.2, 2.37, 28.86], [-12.77, 2.4, 46.59], [-14.12, 0.02, 44.71], [-15.44, 2.4, 44.05], [-14.17, 0.03, 42.04], [-15.49, 2.4, 41.34], [-0.81, 0.03, 39.38], [-14.12, 0.03, 36.06], [-15.47, 2.4, 34.11], [-0.77, 0.03, 33.4], [-15.54, 2.41, 31.4], [-12.83, 2.4, 30.73], [-14.17, 0.06, 28.94], [-8.76, 0.03, 46.59], [-10.12, 2.4, 44.71], [-11.43, 0.02, 44.05], [-10.16, 2.4, 42.04], [-11.48, 0.03, 41.34], [-12.83, 2.4, 39.38], [-10.12, 2.4, 36.06], [-11.47, 0.02, 34.11], [-12.79, 2.4, 33.4], [-11.5, 0.02, 31.4], [-8.83, 0.04, 30.71], [-10.18, 2.38, 28.85]], "relaxed_positions_A": [[-12.82, 1.73, 7.17], [-11.22, 2.32, 8.2], [-12.82, 3.43, 9.06], [-11.22, 0.97, 9.72], [-12.82, 0.01, 10.6], [-11.22, 3.82, 11.51], [-12.82, 1.45, 12.06], [-11.22, 2.38, 12.98], [-12.82, 3.3, 13.9], [-11.22, 0.92, 14.43], [-12.82, 0.0, 15.35], [-11.22, 3.83, 16.27], [-12.82, 1.45, 16.8], [-11.22, 2.38, 17.73], [-12.82, 3.3, 18.65], [-11.22, 0.92, 19.18], [-12.82, 0.0, 20.1], [-11.21, 3.82, 21.01], [-12.82, 1.44, 21.57], [-11.21, 2.38, 22.47], [-12.81, 3.36, 23.34], [-11.22, 1.05, 24.01], [-12.82, 4.69, 24.86], [-11.23, 4.1, 25.92], [-9.62, 1.73, 7.17], [-8.01, 2.32, 8.2], [-9.61, 3.43, 9.06], [-8.01, 0.97, 9.72], [-9.62, 0.01, 10.6], [-8.01, 3.82, 11.51], [-9.61, 1.45, 12.06], [-8.01, 2.38, 12.98], [-9.61, 3.3, 13.9], [-8.01, 0.92, 14.43], [-9.61, 0.0, 15.35], [-8.01, 3.83, 16.27], [-9.61, 1.45, 16.8], [-8.01, 2.38, 17.73], [-9.61, 3.3, 18.65], [-8.01, 0.92, 19.18], [-9.61, 0.0, 20.1], [-8.01, 3.82, 21.02], [-9.61, 1.44, 21.57], [-8.01, 2.38, 22.48], [-9.62, 3.35, 23.37], [-8.01, 1.05, 24.03], [-9.62, 4.7, 24.88], [-8.02, 4.07, 25.91], [-6.41, 1.73, 7.17], [-4.81, 2.32, 8.2], [-6.41, 3.43, 9.06], [-4.81, 0.97, 9.72], [-6.41, 0.01, 10.6], [-4.81, 3.82, 11.51], [-6.41, 1.45, 12.06], [-4.81, 2.38, 12.98], [-6.41, 3.3, 13.9], [-4.81, 0.92, 14.43], [-6.41, 0.0, 15.35], [-4.81, 3.83, 16.27], [-6.41, 1.45, 16.8], [-4.81, 2.38, 17.73], [-6.41, 3.3, 18.65], [-4.81, 0.92, 19.18], [-6.41, 0.0, 20.1], [-4.81, 3.82, 21.02], [-6.41, 1.44, 21.57], [-4.81, 2.38, 22.48], [-6.41, 3.36, 23.36], [-4.81, 1.06, 24.04], [-6.41, 4.69, 24.89], [-4.79, 4.04, 25.88], [-3.21, 1.73, 7.17], [-1.6, 2.32, 8.2], [-3.2, 3.43, 9.06], [-1.6, 0.97, 9.72], [-3.21, 0.01, 10.6], [-1.6, 3.82, 11.51], [-3.2, 1.45, 12.06], [-1.6, 2.38, 12.98], [-3.2, 3.3, 13.9], [-1.6, 0.92, 14.43], [-3.2, 0.0, 15.35], [-1.6, 3.83, 16.27], [-3.2, 1.45, 16.8], [-1.6, 2.38, 17.73], [-3.2, 3.3, 18.65], [-1.6, 0.92, 19.18], [-3.2, 0.0, 20.1], [-1.6, 3.82, 21.01], [-3.21, 1.44, 21.57], [-1.6, 2.38, 22.46], [-3.2, 3.35, 23.35], [-1.6, 1.05, 24.01], [-3.2, 4.7, 24.87], [-1.59, 4.11, 25.91], [-0.0, 1.73, 7.17], [-14.42, 2.32, 8.2], [-16.02, 3.43, 9.06], [-14.42, 0.97, 9.72], [-0.0, 0.01, 10.6], [-14.42, 3.82, 11.51], [-16.02, 1.45, 12.06], [-14.42, 2.38, 12.98], [0.0, 3.3, 13.9], [-14.42, 0.92, 14.43], [0.0, 0.0, 15.35], [-14.42, 3.83, 16.27], [0.0, 1.45, 16.8], [-14.42, 2.38, 17.73], [0.0, 3.3, 18.65], [-14.42, 0.92, 19.18], [0.0, 0.0, 20.1], [-14.42, 3.82, 21.01], [-16.02, 1.44, 21.57], [-14.42, 2.38, 22.47], [-0.01, 3.36, 23.33], [-14.42, 1.07, 24.03], [-16.02, 4.69, 24.85], [-14.43, 3.99, 25.81], [-4.77, 2.42, 46.68], [-6.13, 0.04, 44.8], [-7.44, 2.42, 44.14], [-6.17, 0.04, 42.12], [-7.49, 2.42, 41.42], [-8.84, 0.04, 39.46], [-6.13, 0.04, 36.15], [-7.48, 2.42, 34.19], [-8.79, 0.04, 33.49], [-7.53, 2.43, 31.42], [-4.83, 2.41, 30.73], [-6.19, 0.08, 28.81], [-0.77, 0.04, 46.68], [-2.12, 2.41, 44.8], [-3.43, 0.04, 44.14], [-2.17, 2.42, 42.12], [-3.48, 0.04, 41.42], [-4.83, 2.42, 39.46], [-2.12, 2.42, 36.15], [-3.47, 0.04, 34.19], [-4.79, 2.42, 33.49], [-3.52, 0.03, 31.42], [-0.83, 0.05, 30.73], [-2.18, 2.37, 28.77], [-12.78, 2.42, 46.68], [-14.14, 0.04, 44.8], [-15.45, 2.42, 44.14], [-14.18, 0.04, 42.12], [-15.5, 2.42, 41.42], [-0.83, 0.04, 39.46], [-14.14, 0.04, 36.15], [-15.49, 2.42, 34.19], [-0.78, 0.04, 33.49], [-15.54, 2.43, 31.42], [-12.83, 2.42, 30.74], [-14.17, 0.09, 28.85], [-8.78, 0.04, 46.68], [-10.13, 2.41, 44.8], [-11.45, 0.04, 44.14], [-10.18, 2.42, 42.12], [-11.49, 0.04, 41.42], [-12.85, 2.42, 39.46], [-10.13, 2.42, 36.15], [-11.48, 0.04, 34.19], [-12.8, 2.42, 33.49], [-11.52, 0.04, 31.42], [-8.83, 0.05, 30.72], [-10.17, 2.38, 28.76]], "largest_force_eV_per_A": 0.039}, "run_times": ["structure search with the learned potential PET-MAD and D3 (168 atoms): 479 s on 16 vCPUs (AMD EPYC).", "r²SCAN+rVV10 potentials and edges of a bulk crystal in our DFT code, 2 runs (6 atoms): 6 to 8 s each on 16 vCPUs (AMD EPYC, Intel Xeon).", "HSE06 band edges of a bulk crystal in our DFT code (6 atoms): 5 s on 16 vCPUs (AMD EPYC).", "HSE06 band edges of a bulk crystal in our DFT code (6 atoms): 45 s on 16 vCPUs (AMD EPYC).", "r²SCAN+rVV10 relaxation of a slab in our DFT code, 3 runs (48 to 168 atoms): 50 to 463 s each on 16 vCPUs (AMD EPYC).", "r²SCAN+rVV10 single point of a slab in our DFT code, 3 runs (48 to 168 atoms): 19 to 256 s each on 16 vCPUs (AMD EPYC)."]}